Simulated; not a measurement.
{"formula": "CsHf2Cl9", "space_group": "P2/c", "property": "orbital make-up of the electronic states", "method": {"name": "r²SCAN+rVV10, with Löwdin's projections of the states", "program": "our DFT code", "known_error": "In our tests on 61 crystals, our DFT code and VASP agreed within 0.05 eV on a centre and 1 point on a share nine times in ten, but another choice of orbitals often changes a share by 10 to 60% of itself, and typically moves a centre by 0.1 eV, or by 0.3 for an early metal's d and 0.7 for a metal's p."}, "notes": ["Our DFT code projects the states on free atoms' orbitals, made orthogonal by Löwdin's method, and our own script averages over energy, so counts and shares are approximate.", "A shell's centre is the mean energy of the middle 80% of its filled states, over all its element's atoms, and its marks are the means around their 10% and 90% points. Its count includes its share of the bonds, so a formally empty shell has one too.", "Energies are from the valence-band top, and states are counted down to −17 eV. A shell may have gaps between its marks, so its centre is a mean and needn't be a level. Weight in a distant band can pull a mark far out, and the centre too.", "The shares of the highest filled and the lowest empty state are means over any states that are degenerate with them. Those within 0.3 eV can differ, since a flatter band nearby can outweigh that state.", "The rest of the states lies in shells that aren't named, such as most elements' outer s, or in no orbital, as between the atoms. Most metals' empty p shells aren't projected on, so their neighbours' counts and shares take in part of that weight.", "The empty d shell of Cs isn't projected on, so the other atoms' shares take in part of that weight.", "These states are calculated without spin–orbit coupling, which would split Cs 5p and Hf 5d.", "The remaining notes are on the crystal's structure and ground state.", "The gap of a halide in r²SCAN+rVV10 is typically 25 to 35% too narrow, by our tests."], "structure": {"cell": {"a": 9.446, "b": 6.281, "c": 12.403, "beta": 112.41}, "sites": [["Cs", "2e", 0, 0.0949, 0.25], ["Hf", "4g", 0.3244, 0.2523, 0.6291], ["Cl", "2f", 0.5, 0.4511, 0.25], ["Cl", "4g", 0.109, 0.4027, 0.6532], ["Cl", "4g", 0.2062, 0.0765, 0.0538], ["Cl", "4g", 0.2979, 0.4102, 0.4521], ["Cl", "4g", 0.4114, 0.0967, 0.8401]], "relaxed_in": "r²SCAN+rVV10", "starting_structure": "a guess, made by putting other elements into another crystal's structure, and relaxing or resizing it with learned potentials"}, "values": {"filled_shells": {"Cs 5p": {"electrons_per_atom": 6.0, "centre_eV": -5.74, "lower_mark_eV": -5.8, "upper_mark_eV": -5.4}, "Hf 5d": {"electrons_per_atom": 2.4, "centre_eV": null, "lower_mark_eV": null, "upper_mark_eV": -1.2}, "Cl 3p": {"electrons_per_atom": 5.4, "centre_eV": -1.4, "lower_mark_eV": -2.9, "upper_mark_eV": -0.3}}, "shares_within_0.3_eV_of_the_valence_band_top_percent": {"Cl 3p": 99, "Hf 5d": 1, "the rest": 1}, "shares_within_0.3_eV_of_the_conduction_band_bottom_percent": {"Hf 5d": 70, "Cl 3p": 24, "the rest": 6}, "shares_of_the_highest_filled_state_percent": {"Cl 3p": 100}, "shares_of_the_lowest_empty_state_percent": {"Hf 5d": 71, "Cl 3p": 22, "the rest": 7}}, "ground_state": {"method": "r²SCAN+rVV10", "program": "our DFT code", "energy_above_hull_meV_per_atom": 0, "magnetic_order": "none"}, "notes_on_the_results": {"notes": ["Part of Hf 5d lies far down, among the s bands, which pull its lower mark down to −13.6 eV, and can pull its centre too, which comes out at −3.41 eV, so neither is given as a value.", "The highest energy at which Cs 5p holds most of the states is −5.67 eV, and the next band begins 2.00 eV above that."]}, "run_times": {"this_property": ["Our DFT code, r²SCAN+rVV10 single point with density of states (24 atoms, 36 k-points, 315-point k-mesh for the density of states): 83 s on 16 vCPUs (Intel Xeon)."]}}